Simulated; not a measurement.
{"formula": "CoRhTe4", "space_group": "P2_1/c", "property": "Bader charges", "method": {"name": "r²SCAN, with Bader's analysis of the density", "program": "our DFT code", "known_error": "In our tests on over 100 crystals, our DFT code's and VASP's mean charges of an element differed by 0.01 e in the median, and by about 0.3 e at most, in perchlorates, where our DFT code's match a calculation with all the electrons."}, "notes": ["Sites are numbered by element in the order of the structure's list, and are given only where an element's atoms differ by 0.05 e or more.", "A Bader charge is not an oxidation state: in a salt it's usually smaller, and in an alloy it also counts how the atoms share the space.", "Our own script averages the atoms' charges, and gives any maximum of the density on a bond between two like atoms of a non-metal or metalloid to those atoms.", "Electrons between the atoms, as in an electride, count as an atom's unless the density has a maximum there.", "The values leave out spin–orbit coupling.", "The remaining notes are on the crystal's structure and ground state.", "r²SCAN can give a metal moments that are too large, or that the real one lacks, and can choose the wrong order."], "structure": {"cell": {"a": 6.487, "b": 6.464, "c": 6.459, "beta": 90.29}, "sites": [["Co", "2a", 0, 0, 0], ["Rh", "2d", 0.5, 0, 0.5], ["Te", "4e", 0.125, 0.1271, 0.3716], ["Te", "4e", 0.3704, 0.628, 0.3721]], "relaxed_in": "r²SCAN", "starting_structure": "a guess, made by putting other elements into another crystal's structure, and relaxing or resizing it with learned potentials"}, "values": {"mean_charges_e": {"Co": 0.32, "Rh": -0.16, "Te": -0.04}, "charges_of_unlike_sites_e": {"Te1": -0.1, "Te2": 0.02}, "mean_basin_volumes_Å3": {"Co": 13.1, "Rh": 17.9, "Te": 26.1}}, "ground_state": {"method": "r²SCAN", "program": "our DFT code", "energy_above_hull_meV_per_atom": 13, "magnetic_order": "ferromagnetic"}, "run_times": {"this_property": ["Our DFT code, r²SCAN single point with Bader charges (12 atoms, 320 k-points, spin-polarised): 1.9 min on 16 vCPUs (Intel Xeon)."]}}